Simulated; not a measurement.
{"subject": "Diffusion of N along the Σ5 (210)[001] symmetric tilt boundary of W (bcc)", "series": ["Solutes and the host's own atoms diffusing along the Σ5 (210)[001] symmetric tilt boundary of W (bcc), in which the moving element changes", "Diffusion of N along grain boundaries of W (bcc), in which the boundary changes", "Diffusion of N along the Σ5 (210)[001] symmetric tilt boundary of metals, in which the host changes"], "method": "Plane-wave PAW r²SCAN in our DFT code, at a cutoff of 510 eV, with no spin–orbit coupling, zero-point energy, tunnelling or entropy. The periodic cell has 146 sites and one defect, 7.1 Å from its images. Its size is fixed, as are the atoms at its second boundary, 13.2 Å away. The perfect crystal's cell has 128 sites, and meshes that are about as dense. A learned potential proposed the defect's forms and the hops between them, some of several atoms at once, within about 4.5 Å of the boundary. An optimiser of ours then relaxed on r²SCAN's forces the forms that might be lowest, and the forms and saddles of the lowest routes, aiming at 0.03 eV/Å, on 4 k-points and with a Gaussian smearing of 0.25 eV. Those runs had no spin. Hops in which atoms pass from site to site in a ring round the cell were left out. Each relaxed hop was traced from end to end, in steps that move no atom by more than about 1 Å, so a short one may have no points but its ends and its top. No frequencies were calculated. Each energy is a single point on 24 k-points, with a search for lower electronic states, extrapolated from a smearing of 0.15 eV. There the program solves a few k-points and interpolates to the rest, and the search's trials take a coarser mesh. The other methods are such single points on r²SCAN's deciding structures, on 24 k-points, scaled to their own volume of W: PBEsol (480 eV, lengths × 0.9952) and RPBE (480 eV, lengths × 1.0091). Lengths, charges and moments are r²SCAN's. A route is a chain of hops that carries N on without end, at least partly along the named direction, and its migration barrier is its highest point over that defect's lowest form. Each activation energy counts from the lowest state in its own cell, so where the boundary binds the mover it can have a higher one than the crystal and still carry more. An activation energy adds the cost of forming that defect from the lowest state of N in the same cell, with the host's atoms taken from or given to the perfect crystal. N was made to travel only as an interstitial.", "known_errors": "In random cases without a gap, a second search, twice as hard and on another potential, changed the easiest direction's value by 0.03 eV on average (2% of the mean value), and by over 0.1 eV in 4 of 32, and the other direction's by 0.02 eV on average (1% of the mean value), and by over 0.1 eV in 3 of 32. In tests, mostly of metals' grain boundaries, a new search in a cell of about twice the area changed the easiest direction's value by 0.15 eV on average (8% of the mean value), and by over 0.1 eV in 7 of 12, and the other direction's by 0.13 eV on average (6% of the mean value), and by over 0.1 eV in 3 of 11. One ordered boundary or interface at 0 K isn't a real one, which is more disordered and has many routes.", "lab_check": "This sort missed its lab check, of activation energies in metals. Differences between guests in one metal were off by 0.41 eV, or 148% of their measured size. Differences between metals' self-diffusion were off by 0.50 eV, or 54% of their measured size. Most guests' measurements are of the triple product, which includes segregation, and were compared with the route's top over the guest in the perfect crystal. The median of three of our higher-energy boundaries stood for a polycrystal. Each was taken in its easiest direction, though a real polycrystal needs the harder ones too.", "clean_boundary": {"method": "r²SCAN", "crystal": "bcc", "sigma": 5, "disorientation_deg": 36.87, "energy_J_m2": 2.856, "excess_volume_A": 0.3, "work_of_separation_J_m2": 5.21, "roomiest_hole_radius_A": 2.09, "roomiest_hole_radius_in_the_bulk_A": 1.77, "repeat_in_coincidence_cells": 4, "found_by": "A search of 7,752 trials on interatomic potentials, ranked by the learned PET-MAD, varied the grains' slide, the boundary's number of atoms and its repeat, at the crystal's composition. r²SCAN relaxed the lowest candidates, and this is the lowest of those that ended soundly, or the simplest that ties with it. Another form lies within 3% of its energy."}, "in_the_perfect_crystal": [{"defect": "N on a site", "searched": {"PET-MAD": {"starts": 5, "forms": 1}, "r²SCAN": {"forms": 1}}, "forms": [{"form": "A", "N": {"neighbours_A": {"W": [2.04, 2.14, 2.14, 2.14, 2.15]}, "next_atom_beyond_those_A": 3.46, "Voronoi_volume_A3": 13.1, "from_the_nearest_W_site_A": 1.36, "Bader_charge_e": -1.5}, "over_the_lowest_form_eV": {"r²SCAN": 0.0}}], "lowest_form_over_the_lowest_state_of_N_here_eV": {"r²SCAN": 0.93, "PBEsol": 0.8, "RPBE": 0.73}}, {"defect": "N as an interstitial", "searched": {"PET-MAD": {"starts": 18, "forms": 1, "paths": 9}, "r²SCAN": {"forms": 1, "paths": 1}}, "forms": [{"form": "A", "N": {"neighbours_A": {"W": [1.91, 1.91, 2.21, 2.21, 2.21, 2.21]}, "next_atom_beyond_those_A": 3.56, "Voronoi_volume_A3": 9.4, "Bader_charge_e": -1.66}, "over_the_lowest_form_eV": {"r²SCAN": 0.0}}], "lowest_form_over_the_lowest_state_of_N_here_eV": {"r²SCAN": 0.0, "PBEsol": 0.0, "RPBE": 0.0}, "main_hops": [{"hop": 1, "between_forms": ["A", "A"], "atoms_that_move_A": [["N", 1.59]], "N_at_the_top": {"neighbours_A": {"W": [1.95, 1.95, 1.95, 1.95]}, "next_atom_beyond_those_A": 2.89, "Voronoi_volume_A3": 10.0, "Bader_charge_e": -1.54}, "top_over_its_two_ends_eV": {"r²SCAN": [0.82, 0.82]}, "top_over_the_lowest_form_eV": {"r²SCAN": 0.82}}], "lowest_route_in_any_direction": {"hops_in_a_repeat": 2, "repeat_A": 3.17, "highest_hop": 1, "migration_barrier_eV": {"r²SCAN": 0.82, "PBEsol": 0.76, "RPBE": 0.68}}}], "at_the_boundary": [{"defect": "N on a site", "searched": {"PET-MAD": {"starts": 41, "forms": 28}, "r²SCAN": {"forms": 5}}, "forms": [{"form": "A", "N": {"height_A": 0.55, "neighbours_A": {"W": [2.11, 2.13, 2.13, 2.14, 2.2, 2.22]}, "next_atom_beyond_those_A": 3.5, "Voronoi_volume_A3": 10.3, "from_the_nearest_W_site_A": 1.6, "Bader_charge_e": -1.66}, "host_atoms_well_off_their_sites": 2, "over_the_lowest_form_eV": {"r²SCAN": 0.0}}, {"form": "B", "N": {"height_A": 0.54, "neighbours_A": {"W": [2.11, 2.14, 2.14, 2.14, 2.2, 2.21]}, "next_atom_beyond_those_A": 3.51, "Voronoi_volume_A3": 10.3, "from_the_nearest_W_site_A": 1.65, "Bader_charge_e": -1.66}, "host_atoms_well_off_their_sites": 1, "over_the_lowest_form_eV": {"r²SCAN": 0.03}}], "lowest_form_over_the_lowest_state_of_N_here_eV": {"r²SCAN": 0.19, "PBEsol": 0.07, "RPBE": 0.13}}, {"defect": "N as an interstitial", "searched": {"PET-MAD": {"starts": 224, "forms": 90, "paths": 553}, "r²SCAN": {"forms": 13, "paths": 15, "further_tops_looked_at": 13}}, "forms": [{"form": "A", "N": {"height_A": 1.0, "neighbours_A": {"W": [2.02, 2.05, 2.06, 2.09, 2.09]}, "next_atom_beyond_those_A": 3.24, "Voronoi_volume_A3": 11.2, "Bader_charge_e": -1.58}, "over_the_lowest_form_eV": {"r²SCAN": 0.0}}, {"form": "B", "N": {"height_A": 1.0, "neighbours_A": {"W": [2.02, 2.05, 2.05, 2.09, 2.09]}, "next_atom_beyond_those_A": 3.24, "Voronoi_volume_A3": 11.2, "Bader_charge_e": -1.58}, "over_the_lowest_form_eV": {"r²SCAN": 0.04}}, {"form": "C", "N": {"height_A": 0.65, "neighbours_A": {"W": [2.1, 2.11, 2.12, 2.12, 2.17, 2.21]}, "next_atom_beyond_those_A": 3.28, "Voronoi_volume_A3": 10.1, "Bader_charge_e": -1.66}, "over_the_lowest_form_eV": {"r²SCAN": 0.05}}, {"form": "D", "N": {"height_A": 1.0, "neighbours_A": {"W": [2.02, 2.05, 2.05, 2.09, 2.09]}, "next_atom_beyond_those_A": 3.24, "Voronoi_volume_A3": 11.2, "Bader_charge_e": -1.58}, "host_atoms_well_off_their_sites": 4, "over_the_lowest_form_eV": {"r²SCAN": 0.07}}, {"form": "E", "N": {"height_A": 0.64, "neighbours_A": {"W": [2.1, 2.11, 2.12, 2.13, 2.17, 2.21]}, "next_atom_beyond_those_A": 3.28, "Voronoi_volume_A3": 10.1, "Bader_charge_e": -1.66}, "over_the_lowest_form_eV": {"r²SCAN": 0.1}}, {"form": "F", "N": {"height_A": 0.5, "neighbours_A": {"W": [2.04, 2.08, 2.1, 2.16, 2.16]}, "next_atom_beyond_those_A": 2.96, "Voronoi_volume_A3": 11.2, "Bader_charge_e": -1.58}, "over_the_lowest_form_eV": {"r²SCAN": 0.19}}, {"form": "G", "N": {"height_A": 0.51, "neighbours_A": {"W": [2.04, 2.09, 2.09, 2.16, 2.16]}, "next_atom_beyond_those_A": 2.93, "Voronoi_volume_A3": 11.2, "Bader_charge_e": -1.58}, "over_the_lowest_form_eV": {"r²SCAN": 0.21}}, {"form": "H", "N": {"height_A": 0.51, "neighbours_A": {"W": [2.04, 2.09, 2.09, 2.15, 2.16]}, "next_atom_beyond_those_A": 3.08, "Voronoi_volume_A3": 11.2, "Bader_charge_e": -1.58}, "host_atoms_well_off_their_sites": 5, "over_the_lowest_form_eV": {"r²SCAN": 0.26}}, {"form": "I", "N": {"height_A": 1.33, "neighbours_A": {"W": [2.14, 2.19, 2.2, 2.23, 2.24, 2.28, 2.28]}, "next_atom_beyond_those_A": 2.97, "Voronoi_volume_A3": 9.9, "Bader_charge_e": -1.56}, "over_the_lowest_form_eV": {"r²SCAN": 0.7}}, {"form": "J", "N": {"height_A": 0.07, "neighbours_A": {"W": [2.02, 2.04, 2.17, 2.18, 2.3, 2.33]}, "next_atom_beyond_those_A": 3.31, "Voronoi_volume_A3": 10.6, "Bader_charge_e": -1.61}, "over_the_lowest_form_eV": {"r²SCAN": 0.84}}, {"form": "K", "N": {"height_A": 1.08, "neighbours_A": {"W": [1.93, 1.93, 2.09, 2.14, 2.17]}, "next_atom_beyond_those_A": 3.32, "Voronoi_volume_A3": 10.6, "Bader_charge_e": -1.59}, "over_the_lowest_form_eV": {"r²SCAN": 1.04}}, {"form": "L", "N": {"height_A": 0.05, "neighbours_A": {"W": [1.97, 2.0, 2.24, 2.28, 2.29, 2.32]}, "next_atom_beyond_those_A": 3.47, "Voronoi_volume_A3": 10.8, "Bader_charge_e": -1.59}, "over_the_lowest_form_eV": {"r²SCAN": 1.09}}], "lowest_form_over_the_lowest_state_of_N_here_eV": {"r²SCAN": 0.0, "PBEsol": 0.0, "RPBE": 0.0}, "main_hops": [{"hop": 1, "between_forms": ["G", "D"], "atoms_that_move_A": [["N", 1.91]], "N_at_the_top": {"height_A": 0.63, "neighbours_A": {"W": [1.94, 1.95, 2.11, 2.11]}, "next_atom_beyond_those_A": 2.88, "Voronoi_volume_A3": 12.1, "Bader_charge_e": -1.51}, "top_over_its_two_ends_eV": {"r²SCAN": [0.6, 0.74]}, "top_over_the_lowest_form_eV": {"r²SCAN": 0.81}}, {"hop": 2, "between_forms": ["H", "D"], "atoms_that_move_A": [["N", 1.91]], "N_at_the_top": {"height_A": 0.62, "neighbours_A": {"W": [1.94, 1.95, 2.12, 2.12]}, "next_atom_beyond_those_A": 2.86, "Voronoi_volume_A3": 12.1, "Bader_charge_e": -1.51}, "top_over_its_two_ends_eV": {"r²SCAN": [0.56, 0.75]}, "top_over_the_lowest_form_eV": {"r²SCAN": 0.82}}, {"hop": 3, "between_forms": ["C", "F"], "atoms_that_move_A": [["N", 1.96]], "N_at_the_top": {"height_A": 0.1, "neighbours_A": {"W": [2.0, 2.02, 2.12, 2.13]}, "next_atom_beyond_those_A": 2.71, "Voronoi_volume_A3": 11.6, "Bader_charge_e": -1.5}, "top_over_its_two_ends_eV": {"r²SCAN": [0.9, 0.76]}, "top_over_the_lowest_form_eV": {"r²SCAN": 0.95}}, {"hop": 4, "between_forms": ["F", "E"], "atoms_that_move_A": [["N", 1.94]], "N_at_the_top": {"height_A": 0.1, "neighbours_A": {"W": [2.0, 2.01, 2.11, 2.12]}, "next_atom_beyond_those_A": 2.71, "Voronoi_volume_A3": 11.6, "Bader_charge_e": -1.5}, "top_over_its_two_ends_eV": {"r²SCAN": [0.8, 0.89]}, "top_over_the_lowest_form_eV": {"r²SCAN": 0.99}}, {"hop": 5, "between_forms": ["J", "G"], "atoms_that_move_A": [["N", 1.79]], "N_at_the_top": {"height_A": 0.28, "neighbours_A": {"W": [2.01, 2.02, 2.04, 2.2]}, "next_atom_beyond_those_A": 2.77, "Voronoi_volume_A3": 11.8, "Bader_charge_e": -1.48}, "top_over_its_two_ends_eV": {"r²SCAN": [0.38, 1.0]}, "top_over_the_lowest_form_eV": {"r²SCAN": 1.22}}, {"hop": 6, "between_forms": ["L", "J"], "atoms_that_move_A": [["N", 1.57]], "N_at_the_top": {"height_A": 0.02, "neighbours_A": {"W": [1.95, 1.97, 2.17, 2.18]}, "next_atom_beyond_those_A": 2.9, "Voronoi_volume_A3": 12.2, "Bader_charge_e": -1.48}, "top_over_its_two_ends_eV": {"r²SCAN": [0.37, 0.62]}, "top_over_the_lowest_form_eV": {"r²SCAN": 1.46}}, {"hop": 7, "between_forms": ["K", "L"], "atoms_that_move_A": [["N", 1.54]], "N_at_the_top": {"height_A": 0.66, "neighbours_A": {"W": [1.95, 1.97, 1.97, 2.0]}, "next_atom_beyond_those_A": 2.84, "Voronoi_volume_A3": 11.4, "Bader_charge_e": -1.54}, "top_over_its_two_ends_eV": {"r²SCAN": [0.5, 0.45]}, "top_over_the_lowest_form_eV": {"r²SCAN": 1.54}}, {"hop": 8, "between_forms": ["I", "K"], "atoms_that_move_A": [["N", 1.97]], "N_at_the_top": {"height_A": 0.93, "neighbours_A": {"W": [1.95, 1.95, 2.05, 2.13]}, "next_atom_beyond_those_A": 2.65, "Voronoi_volume_A3": 10.6, "Bader_charge_e": -1.51}, "top_over_its_two_ends_eV": {"r²SCAN": [1.31, 0.97]}, "top_over_the_lowest_form_eV": {"r²SCAN": 2.01}}], "lowest_route_along_[001]": {"highest_hop": 4, "migration_barrier_eV": {"r²SCAN": 0.99, "PBEsol": 0.95, "RPBE": 0.92}}, "lowest_route_along_[1-20]": {"hops_in_a_repeat": 6, "repeat_A": {"[001]": 0.0, "[1-20]": 7.09}, "highest_hop": 8, "migration_barrier_eV": {"r²SCAN": 2.01, "PBEsol": 1.92, "RPBE": 1.84}}}], "result": {"in the perfect crystal": {"carried_in_r²SCAN_by": "N as an interstitial", "activation_energy_eV": {"r²SCAN": 0.82, "PBEsol": 0.76, "RPBE": 0.68}}, "along [001]": {"carried_in_r²SCAN_by": "N as an interstitial", "activation_energy_eV": {"r²SCAN": 0.99, "PBEsol": 0.95, "RPBE": 0.92}}, "along [1-20]": {"carried_in_r²SCAN_by": "N as an interstitial", "activation_energy_eV": {"r²SCAN": 2.01, "PBEsol": 1.92, "RPBE": 1.84}}, "segregation_energy_eV_negative_if_bound": {"r²SCAN": -2.94, "PBEsol": -2.84, "RPBE": -2.76}, "easiest_top_over_the_lowest_state_in_the_perfect_crystal_eV": {"r²SCAN": -1.95, "PBEsol": -1.89, "RPBE": -1.84}, "easiest_direction_less_the_perfect_crystal_eV": {"r²SCAN": 0.17, "PBEsol": 0.19, "RPBE": 0.24}, "agreement": "The methods agree on the sign. In r²SCAN, PBEsol and RPBE the activation energy is higher along the boundary. They span 0.07 eV, or 29% of the largest.", "with_the_segregation_energy_counted": {"about": "That difference plus the segregation energy is the change in the activation energy of the flux of N, while it's dilute and in equilibrium with the perfect crystal. A strongly bound one soon fills its sites, and then gains less.", "easiest_direction_less_the_perfect_crystal_eV": {"r²SCAN": -2.78, "PBEsol": -2.65, "RPBE": -2.52}, "agreement": "The methods agree on the sign. In r²SCAN, PBEsol and RPBE that flux has a lower activation energy along the boundary. They span 0.26 eV, or 9% of the largest."}, "second_code": "On the same structures and the relaxations' k-points, r²SCAN gives the easiest route a migration barrier of 1.00 eV in our DFT code and 1.01 eV in VASP, 1% apart.", "log10_rates": {"about": "The common logarithm of (kT/h) exp(−E/kT), per second, with that activation energy as E. The prefactor is assumed, and entropies and correlation are left out, so it may be off by a few powers of ten.", "at_100_C": {"easiest direction": {"r²SCAN": -0.5, "PBEsol": 0.1, "RPBE": 0.5, "spread": 1.0}, "perfect crystal": {"r²SCAN": 1.8, "PBEsol": 2.6, "RPBE": 3.7, "spread": 1.9}}, "at_400_C": {"easiest direction": {"r²SCAN": 5.7, "PBEsol": 6.0, "RPBE": 6.3, "spread": 0.6}, "perfect crystal": {"r²SCAN": 7.0, "PBEsol": 7.5, "RPBE": 8.1, "spread": 1.1}}}}, "structures": {"of": "N as an interstitial, at the boundary, relaxed in r²SCAN", "cell_A": [[12.676, 0.0, 0.0], [0.0, 7.0861, 0.0], [0.0, 0.0, 26.4684]], "boundary_at_z_A": 13.23, "symbols": "W W W W W W W W W W W W W W W W W W W W W W W W W W W W W W W W W W W W W W W W W W W W W W W W W W W W W W W W W W W W W W W W W W W W W W W W W W W W W W W W W W W W W W W W W W W W W W W W W W W W W W W W W W W W W W W W W W W W W W W W W W W W W W W W W W W W W W W W W W W W W W W W W W N", "lowest_form_A": [[3.17, 1.64, 0.0], [10.77, 1.75, 0.14], [0.67, 1.76, 0.32], [5.54, 4.14, 1.03], [8.75, 4.18, 1.05], [2.37, 4.17, 1.06], [11.91, 4.21, 1.06], [7.13, 6.47, 1.43], [4.02, 6.43, 1.46], [10.3, 6.39, 1.52], [0.83, 6.36, 1.56], [5.5, 6.36, 24.9], [8.72, 6.39, 24.95], [2.32, 6.43, 25.01], [11.88, 6.47, 25.04], [7.11, 4.21, 25.4], [3.97, 4.17, 25.41], [10.26, 4.18, 25.42], [0.79, 4.14, 25.44], [5.67, 1.76, 26.15], [8.24, 1.75, 26.32], [5.56, 1.44, 2.29], [8.78, 1.41, 2.39], [2.38, 1.39, 2.48], [11.9, 1.38, 2.52], [7.16, 3.55, 3.09], [3.97, 3.54, 3.1], [10.34, 3.54, 3.11], [0.8, 3.53, 3.14], [5.57, 5.7, 3.7], [8.73, 5.69, 3.74], [2.4, 5.68, 3.76], [11.9, 5.67, 3.78], [7.14, 0.7, 4.45], [3.99, 0.7, 4.48], [10.31, 0.69, 4.5], [0.81, 0.69, 4.52], [5.56, 2.84, 5.18], [8.73, 2.83, 5.2], [2.39, 2.83, 5.23], [11.9, 2.83, 5.25], [7.14, 4.96, 5.87], [3.98, 4.96, 5.88], [10.31, 4.96, 5.89], [0.81, 4.96, 5.91], [5.56, -0.0, 6.58], [8.72, -0.0, 6.59], [2.4, 7.07, 6.62], [11.9, 7.07, 6.63], [7.14, 2.11, 7.31], [3.98, 2.11, 7.33], [10.31, 2.11, 7.33], [0.81, 2.1, 7.34], [5.56, 4.24, 7.97], [8.72, 4.24, 7.98], [2.4, 4.24, 8.02], [11.89, 4.24, 8.03], [7.14, 6.38, 8.7], [3.97, 6.37, 8.72], [10.31, 6.37, 8.72], [0.8, 6.36, 8.76], [5.56, 1.4, 9.44], [8.72, 1.4, 9.45], [2.39, 1.36, 9.49], [11.89, 1.36, 9.49], [7.14, 3.55, 10.09], [3.98, 3.54, 10.11], [10.29, 3.53, 10.11], [0.8, 3.48, 10.1], [5.54, 5.69, 10.72], [8.73, 5.69, 10.72], [2.36, 5.61, 10.88], [11.92, 5.61, 10.87], [7.14, 0.72, 11.67], [3.95, 0.67, 11.7], [10.32, 0.67, 11.71], [0.79, 0.79, 11.78], [5.57, 2.9, 12.17], [8.7, 2.91, 12.17], [2.44, 2.89, 12.17], [11.83, 2.91, 12.18], [7.12, 5.32, 12.88], [4.6, 5.43, 13.18], [9.62, 5.46, 13.19], [2.13, 5.19, 13.62], [12.1, 5.23, 13.61], [7.12, 2.97, 14.27], [3.95, 2.91, 14.3], [10.3, 2.93, 14.3], [0.78, 2.85, 14.3], [5.58, 0.64, 14.68], [8.67, 0.65, 14.68], [2.41, 0.74, 14.83], [11.83, 0.74, 14.83], [7.12, 5.65, 15.52], [3.93, 5.7, 15.7], [10.3, 5.7, 15.71], [0.78, 5.74, 15.79], [5.53, 3.55, 16.34], [8.71, 3.55, 16.34], [2.35, 3.56, 16.38], [11.88, 3.57, 16.38], [7.12, 1.39, 16.95], [3.95, 1.41, 17.0], [10.28, 1.41, 17.01], [0.78, 1.43, 17.04], [5.54, 6.39, 17.72], [8.69, 6.4, 17.72], [2.37, 6.4, 17.78], [11.86, 6.4, 17.78], [7.12, 4.26, 18.43], [3.94, 4.26, 18.47], [10.28, 4.26, 18.48], [0.78, 4.26, 18.5], [5.53, 2.13, 19.12], [8.7, 2.13, 19.12], [2.36, 2.13, 19.15], [11.86, 2.13, 19.16], [7.12, 7.09, 19.82], [3.94, 7.1, 19.86], [10.28, 0.01, 19.87], [0.77, 0.02, 19.9], [5.53, 4.98, 20.56], [8.7, 4.98, 20.57], [2.36, 4.98, 20.6], [11.86, 4.98, 20.61], [7.11, 2.85, 21.21], [3.94, 2.84, 21.24], [10.28, 2.85, 21.26], [0.77, 2.85, 21.29], [5.53, 0.7, 21.94], [8.7, 0.71, 21.96], [2.35, 0.71, 21.99], [11.86, 0.71, 22.02], [7.11, 5.68, 22.69], [3.94, 5.69, 22.71], [10.28, 5.7, 22.73], [0.77, 5.71, 22.77], [5.54, 3.54, 23.33], [8.68, 3.55, 23.35], [2.37, 3.55, 23.37], [11.85, 3.55, 23.38], [7.11, 1.38, 23.95], [3.96, 1.4, 23.99], [10.23, 1.42, 24.08], [0.78, 1.45, 24.18], [0.8, 5.91, 12.24]], "top_of_the_easiest_route_A": [[3.17, 1.64, 0.0], [10.77, 1.75, 0.14], [0.67, 1.76, 0.32], [5.54, 4.14, 1.03], [8.75, 4.18, 1.05], [2.37, 4.17, 1.06], [11.91, 4.21, 1.06], [7.13, 6.47, 1.43], [4.02, 6.43, 1.46], [10.3, 6.39, 1.52], [0.83, 6.36, 1.56], [5.5, 6.36, 24.9], [8.72, 6.39, 24.95], [2.32, 6.43, 25.01], [11.88, 6.47, 25.04], [7.11, 4.21, 25.4], [3.97, 4.17, 25.41], [10.26, 4.18, 25.42], [0.79, 4.14, 25.44], [5.67, 1.76, 26.15], [8.24, 1.75, 26.32], [5.56, 1.45, 2.29], [8.78, 1.42, 2.39], [2.38, 1.4, 2.48], [11.9, 1.39, 2.52], [7.16, 3.56, 3.09], [3.96, 3.55, 3.1], [10.33, 3.55, 3.12], [0.79, 3.54, 3.14], [5.56, 5.71, 3.7], [8.73, 5.7, 3.74], [2.39, 5.69, 3.76], [11.89, 5.69, 3.78], [7.14, 0.72, 4.45], [3.98, 0.71, 4.47], [10.3, 0.71, 4.51], [0.8, 0.7, 4.53], [5.56, 2.85, 5.18], [8.73, 2.85, 5.21], [2.38, 2.85, 5.23], [11.89, 2.85, 5.26], [7.14, 4.98, 5.86], [3.97, 4.98, 5.87], [10.3, 4.98, 5.9], [0.8, 4.98, 5.91], [5.56, 0.02, 6.57], [8.72, 0.02, 6.6], [2.38, 7.1, 6.61], [11.88, 7.1, 6.65], [7.14, 2.14, 7.31], [3.97, 2.13, 7.31], [10.3, 2.14, 7.35], [0.79, 2.13, 7.35], [5.55, 4.26, 7.96], [8.71, 4.27, 8.0], [2.38, 4.27, 8.0], [11.88, 4.27, 8.05], [7.13, 6.41, 8.69], [3.96, 6.41, 8.69], [10.3, 6.4, 8.78], [0.77, 6.4, 8.75], [5.54, 1.43, 9.43], [8.7, 1.42, 9.46], [2.37, 1.42, 9.46], [11.88, 1.41, 9.5], [7.1, 3.56, 10.09], [3.97, 3.57, 10.09], [10.29, 3.57, 10.14], [0.81, 3.57, 10.13], [5.55, 5.72, 10.69], [8.64, 5.69, 10.8], [2.4, 5.71, 10.75], [11.9, 5.66, 10.95], [7.13, 0.72, 11.7], [3.98, 0.74, 11.67], [10.26, 0.71, 11.76], [0.82, 0.69, 11.67], [5.54, 2.92, 12.17], [8.67, 2.94, 12.18], [2.42, 2.92, 12.17], [11.93, 2.89, 12.16], [6.63, 5.43, 13.1], [4.08, 5.34, 12.9], [9.16, 5.33, 13.33], [1.59, 5.4, 13.22], [11.82, 5.0, 13.78], [7.16, 2.95, 14.29], [3.96, 2.94, 14.28], [10.29, 2.87, 14.31], [0.81, 2.81, 14.31], [5.52, 0.61, 14.66], [8.66, 0.7, 14.79], [2.42, 0.63, 14.7], [11.86, 0.71, 14.78], [7.19, 5.66, 15.63], [3.96, 5.62, 15.54], [10.27, 5.68, 15.8], [0.79, 5.66, 15.74], [5.56, 3.52, 16.34], [8.73, 3.53, 16.37], [2.37, 3.51, 16.35], [11.89, 3.51, 16.4], [7.13, 1.38, 16.97], [3.97, 1.36, 16.95], [10.31, 1.39, 17.02], [0.81, 1.37, 17.03], [5.54, 6.37, 17.7], [8.71, 6.38, 17.76], [2.39, 6.36, 17.73], [11.9, 6.37, 17.78], [7.13, 4.24, 18.45], [3.96, 4.23, 18.43], [10.3, 4.23, 18.5], [0.8, 4.23, 18.49], [5.54, 2.1, 19.12], [8.71, 2.11, 19.14], [2.38, 2.1, 19.14], [11.89, 2.1, 19.16], [7.12, 7.08, 19.83], [3.95, 7.07, 19.83], [10.3, -0.01, 19.88], [0.8, -0.01, 19.89], [5.54, 4.96, 20.56], [8.71, 4.96, 20.58], [2.37, 4.96, 20.58], [11.88, 4.96, 20.6], [7.12, 2.83, 21.22], [3.95, 2.83, 21.23], [10.29, 2.83, 21.27], [0.79, 2.83, 21.28], [5.53, 0.69, 21.94], [8.71, 0.69, 21.97], [2.36, 0.69, 21.98], [11.88, 0.7, 22.02], [7.12, 5.67, 22.69], [3.95, 5.68, 22.7], [10.29, 5.69, 22.74], [0.78, 5.7, 22.76], [5.54, 3.52, 23.33], [8.68, 3.54, 23.35], [2.38, 3.54, 23.37], [11.86, 3.54, 23.38], [7.11, 1.38, 23.95], [3.96, 1.39, 23.98], [10.23, 1.41, 24.08], [0.78, 1.44, 24.17], [10.8, -0.42, 13.33]]}, "run_times": ["search for forms and paths on the learned potential PET-MAD, 12 runs (128 to 147 atoms): 1 to 322 s each on 8 vCPUs (AMD EPYC, AMD EPYC 9755, Intel Xeon).", "search for forms and paths on the learned potential PET-MAD, 2 runs (146 to 147 atoms): 20 to 4,001 s each on 16 vCPUs (AMD EPYC 9755, Intel Xeon).", "force constants on the learned potential PET-MAD, from which DFT's optimiser starts, 11 runs (146 to 147 atoms): 40 to 238 s each on 8 vCPUs (AMD EPYC, AMD EPYC 9755, Intel Xeon).", "r²SCAN relaxations of forms, paths and saddles in our DFT code, 13 runs (146 to 147 atoms): 27 to 107 s each on one H100.", "r²SCAN single point, with a search for lower electronic states, in our DFT code, 26 runs (128 to 147 atoms): 38 to 56 s each on one H100.", "PBEsol stresses of the perfect crystal, for its lattice, in our DFT code (1 atoms): 4 s on 16 vCPUs (AMD EPYC).", "PBEsol single point, with a search for lower electronic states, in our DFT code, 10 runs (129 to 147 atoms): 16 to 33 s each on one H100.", "RPBE stresses of the perfect crystal, for its lattice, in our DFT code (1 atoms): 5 s on 16 vCPUs (AMD EPYC).", "RPBE single point, with a search for lower electronic states, in our DFT code, 10 runs (129 to 147 atoms): 18 to 29 s each on one H100.", "r²SCAN relaxations of forms, paths and saddles in our DFT code, 3 runs (128 to 129 atoms): 402 to 772 s each on 8 vCPUs (AMD EPYC 9755).", "PBEsol single point, with a search for lower electronic states, in our DFT code, 2 runs (128 atoms): 151 to 224 s each on 16 vCPUs (Intel Xeon, Intel Xeon 6975P-C).", "RPBE single point, with a search for lower electronic states, in our DFT code, 2 runs (128 atoms): 161 to 292 s each on 16 vCPUs (Intel Xeon, Intel Xeon 6975P-C).", "r²SCAN single point, with a search for lower electronic states, in our DFT code (128 atoms): 710 s on 16 vCPUs (Intel Xeon)."]}